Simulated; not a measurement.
{"property": "binding of a point defect to a dislocation", "host": "Ta", "host_structure": "bcc", "dislocation": "1/2⟨111⟩ 71° mixed dislocation", "burgers_vector": "1/2⟨111⟩, 2.84 Å long", "line": "⟨111⟩", "glide_plane": "{110}", "defect": "interstitial N", "series": ["Interstitials at the 1/2⟨111⟩ 71° mixed dislocation in Ta, by defect", "Interstitial N at the dislocations of Ta, by dislocation", "Interstitial N at the 1/2⟨111⟩ 71° mixed dislocation in bcc elements, by host"], "definition": "The defect's energy in the perfect crystal less that at its best place found at the core, each over the same cell without it, so that a positive value means attraction. The defect is defined by the atoms added and removed, and may take any shape.", "cell": "A periodic cell of 414 atoms, 8.5 Å long along the line, has two straight dislocations of opposite sign. Each lies 19 Å from the nearest other, and the cell was strained to cancel its mean normal stresses across the line, which leaves shear stresses of up to 0.2 GPa. One dislocation takes the defect.", "method": "Plane-wave PAW DFT in our DFT code, at 0 K, with no vibrations or spin–orbit coupling. Every run has a cutoff of 330 eV (the middle of its fade, and below the program's default for many elements), with our DFT code's larger frozen core for Ta, and Gaussian smearing of 0.25 eV. PBEsol relaxed the structures, at its own lattice. The values in r²SCAN and RPBE are single points on those, scaled to each one's own volume. Each supercell's energy follows our DFT code's search for lower electronic states, magnetic ones included. The reference is a perfect supercell of 216 atoms with the same length along the line. Forces are under 0.02 eV/Å, with the atoms over 11 Å across the line from the defect held, on a 1×1×2 k-mesh that is shifted by a quarter step. Half-shifted meshes of 2×2×7 and 3×3×7 in the two cells, run from the same moments with no new search, change PBEsol's binding by +0.01 eV, which is added to each method's value. They also decide between places within 0.08 eV.", "search": "At the core the learned potential PET-MAD made 88 relaxations, from unlike hollows and other places and from random leaps. DFT relaxed 4 structures: the lowest of those. The perfect crystal was searched likewise, with 1 in DFT.", "known_errors": "This kind of calculation narrowly missed its check against measurements. r²SCAN gave 9 of 13 bindings within a factor of 1.5 (median error 18%), while H in Al, N in Fe, O in Ta and Ag in Al were 36 to 70% too weak. Differences between like cases had 13 of 16 signs right, but a median error of 53%, where 50% was allowed. That covers only the hosts Al, Fe, Ni, Cu, Ag, Ta and W. In a test with embedded-atom potentials, this cell bound a vacancy 14% more strongly in W and 15% more strongly in Fe than a cell over twice as wide. In 5 DFT repeats, a line at least half as long again changed the binding by 0.015 eV (3%) on average. In 11 random cases, a search twice as wide and from another seed changed none by over 0.03 eV (3%). On nine bindings in Al, Cu, Mo and W, eight of them in smaller cells, r²SCAN in VASP differed by 0.012 eV (2%) on average, and by at most 0.035 eV (9%). On 27 in Al, Nb and Ta it differed by 0.029 eV (4%) on average, and most for Fe, whose moments differed too: by 0.12 eV (14%) in Ta, and by 0.23 eV in Nb, where our DFT code found no binding. In 58 tests of r²SCAN, PBEsol and RPBE on small cells, these settings gave forces within 0.5% of those at 600 eV with the default cores.", "binding_energy_eV": {"PBEsol": 0.33, "r²SCAN": 0.28, "RPBE": 0.3}, "agreement": "All find attraction. They span 0.05 eV, or 16% of their mean size.", "by_place": {"about": "PBEsol's binding at each unlike place that it relaxed, on the relaxations' mesh, plus the finer meshes' change of the best place's binding. So the other rows can be 0.1 eV off.", "columns": ["x from the core's middle (Å)", "y", "the clean site's volume (% over the crystal's)", "nearest atoms", "binding (eV)"], "rows": [[-2.6, 0.8, 2.8, "6 Ta at 2.09–2.24 Å", 0.33], [4.3, 4.3, 2.9, "6 Ta at 2.03–2.27 Å", 0.22], [3.1, 1.9, 4.9, "6 Ta at 2.06–2.29 Å", 0.17], [2.1, 3.0, 5.7, "6 Ta at 2.04–2.34 Å", -0.08]]}, "structures_in_PBEsol": {"about": "Of the main states. Atoms are given in Å from the guest, with z along the line, and at the core y normal to {110}. The crystal's nearest neighbours are 2.84 Å apart. An interstitial's clean site is the six nearest atoms of the clean cell. A Löwdin charge depends on its basis, and suits only a comparison of the two places.", "clean_core": {"atoms_unlike_the_crystal's_by_common_neighbour_analysis_in_2.84_ang_of_line": {"other": 4}}, "at_the_core": {"ang_from_the_core's_middle": 2.8, "side": "on the glide plane", "clean_site's_Voronoi_volume_percent_over_the_crystal's": 2.8, "nearest_atoms": "6 Ta at 2.09–2.24 Å", "host_atoms_that_moved_over_0.3_bonds": 0, "Lowdin_charge_e": -0.59, "moment_added_to_the_cell_muB": 0.0, "atoms": ["N 0.00 0.00 0.00", "Ta 1.28 1.11 1.22", "Ta -1.04 -1.35 -1.23", "Ta -1.73 1.21 0.05", "Ta 1.48 -1.50 -0.23", "Ta -0.90 -1.18 1.68", "Ta 1.02 1.05 -1.70", "Ta 1.53 -1.45 2.65", "Ta -0.19 3.42 -0.75", "Ta -1.83 1.21 -2.81", "Ta -1.79 1.24 2.91", "Ta 1.50 -1.43 -3.07", "Ta -3.48 -1.05 0.86", "Ta 0.12 -3.75 0.79", "Ta -0.18 3.40 2.10", "Ta 3.86 -1.41 0.84", "Ta -3.55 -1.05 -2.00"]}, "in_the_perfect_crystal": {"nearest_atoms": "6 Ta at 2.01–2.22 Å", "host_atoms_that_moved_over_0.3_bonds": 0, "Lowdin_charge_e": -0.58, "moment_added_to_the_cell_muB": 0.0, "atoms": ["N 0.00 0.00 0.00", "Ta -1.64 0.00 1.17", "Ta 1.64 0.01 -1.17", "Ta 1.29 0.00 1.79", "Ta -1.29 0.00 -1.79", "Ta 0.00 -2.22 0.00", "Ta 0.00 2.22 0.00", "Ta 0.02 -2.32 -2.85", "Ta -0.02 2.32 2.85", "Ta -0.02 -2.32 2.85", "Ta 0.02 2.32 -2.85", "Ta -2.71 -2.32 -0.91", "Ta 2.70 -2.33 0.91", "Ta 2.71 2.33 0.91", "Ta -2.70 2.33 -0.91", "Ta 4.11 0.00 -0.01", "Ta -4.11 0.00 0.01", "Ta 2.74 -2.37 -1.95", "Ta -2.74 2.37 1.95", "Ta -2.74 -2.38 1.95", "Ta 2.74 2.38 -1.95", "Ta -1.36 0.00 3.89", "Ta 1.36 0.00 -3.89"]}}, "run_times": ["PBEsol relaxation of the host alone in the dipole's cell, with a search for lower electronic states, in our DFT code (414 atoms): 94 s on one H200.", "a search of a defect's sites and shapes, with the learned potential PET-MAD, 2 runs (216 to 414 atoms): 223 to 347 s each on 16 vCPUs (AMD EPYC, Intel Xeon).", "PBEsol relaxation of the defect in the dipole's cell, with a search for lower electronic states, in our DFT code, 4 runs (415 atoms): 85 to 93 s each on one H100.", "PBEsol single point of the host alone in the dipole's cell, on a finer mesh, in our DFT code (414 atoms): 33 s on one H200.", "PBEsol single point of the defect in the dipole's cell, on a finer mesh, in our DFT code (415 atoms): 30 s on one H100.", "r²SCAN single point of the defect in the dipole's cell, with a search for lower electronic states, in our DFT code (415 atoms): 132 s on one H100.", "r²SCAN single point of the host alone in the dipole's cell, with a search for lower electronic states, in our DFT code (414 atoms): 128 s on one H100.", "RPBE single point of the defect in the dipole's cell, with a search for lower electronic states, in our DFT code (415 atoms): 71 s on one H100.", "RPBE single point of the host alone in the dipole's cell, with a search for lower electronic states, in our DFT code (414 atoms): 69 s on one H200.", "PBEsol relaxation of the host alone in the perfect supercell, with a search for lower electronic states, in our DFT code (216 atoms): 680 s on 16 vCPUs (AMD EPYC).", "PBEsol relaxation of the defect in the perfect supercell, with a search for lower electronic states, in our DFT code (217 atoms): 30 s on one H100.", "PBEsol single point of the host alone in the perfect supercell, on a finer mesh, in our DFT code (216 atoms): 20 s on one H200.", "PBEsol single point of the defect in the perfect supercell, on a finer mesh, in our DFT code (217 atoms): 20 s on one H100.", "r²SCAN single point of the defect in the perfect supercell, with a search for lower electronic states, in our DFT code (217 atoms): 43 s on one H100.", "r²SCAN single point of the host alone in the perfect supercell, with a search for lower electronic states, in our DFT code (216 atoms): 1,587 s on 16 vCPUs (AMD EPYC).", "RPBE single point of the defect in the perfect supercell, with a search for lower electronic states, in our DFT code (217 atoms): 25 s on one H100.", "RPBE single point of the host alone in the perfect supercell, with a search for lower electronic states, in our DFT code (216 atoms): 688 s on 16 vCPUs (AMD EPYC)."]}